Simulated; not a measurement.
{"material": "P4mm BaTiO₃(100) on P-3m1 La₂O₃(0001)", "family": "junctions of semiconductors and insulators", "design": {"substrate": "La2O3", "film": "BaTiO3", "fit": 1}, "method": "One abrupt interface between two stoichiometric slabs in vacuum, at 0 K, with the film strained to the substrate. Indices are on the axes of each space group's standard setting. Each crystal was relaxed beforehand in r²SCAN+rVV10 in VASP. The learned potential PET-MAD ranked its faces and endings, and with D3 chose the arrangement, and but for magnetic metals and some other magnets set the film's thinning and inner displacements and each slab's far face, which DFT holds as they are. r²SCAN+rVV10 in our DFT code (PAW, 480 eV, dipole correction) relaxed up to 6 Å on each side of the interface, and the same atoms of each slab alone, for up to three pairs of endings. The values are those of the pair with the highest work of separation less the cost of its two cuts, which is the potential's less what the bare slabs gain in DFT. Band edges are those of the unstrained bulk crystals in HSE06, plus any spin–orbit shift from r²SCAN in VASP, lined up by the atoms' potentials in each slab's middle, and followed to the interface along any field there.", "check_against_measurements": {"summary": "The valence offsets were compared with published measurements on 103 pairs, whatever face was measured, and the conduction offsets on 40, many of them derived from measured gaps. They were 0.91 and 0.93 eV off (root mean square). Half of the valence offsets were within 0.38 eV, but 19 missed by over 1 eV, and the worst by 3.9 eV. Sorted afterwards, those with a face that is said to be made neutral by a partly filled plane, or with a warning of a field, did no better than predicting no change, and those with a gap of over 6 eV were about 1.2 eV off. The work and the dipole are unchecked. About a fifth of the library was added after this comparison: most of its magnets, ordered alloys and semimetals, every crystal of over 24 atoms, and those with Pr, Nd or a noble gas.", "properties": {"valence offset": {"bar": "missed, with a mean error in a change of 0.92 eV, against a bar of 0.35 and 1.76 for predicting no change", "least_change_taken_as_resolved": "0.95 eV"}, "conduction offset": {"bar": "missed, with a mean error in a change of 0.70 eV, against a bar of 0.35 and 1.42 for predicting no change", "least_change_taken_as_resolved": "0.95 eV"}}}, "warnings": ["Nothing tests how far the two crystals would react in time, or whether this interface could be grown. Other faces, endings or oxygen contents can give very different values."], "caution": "Some of these results are doubtful; see the notes after them.", "substrate": {"formula": "La2O3", "space_group": "P-3m1", "lattice_lengths_A": [3.924, 3.924, 6.077], "face": "(0001)", "cells_in_the_ending": 1, "outer_planes_before_relaxing": "O, La at 0.7 Å, O at 2.1 Å", "on_the_relaxed_bare_face": "each element's outermost atom lies at a depth of 0.0 Å for O and 0.6 Å for La", "hse06_gap_eV": 5.27, "r2scan_rvv10_gap_without_spin_orbit_coupling_eV": 4.18, "spin_orbit_coupling_included": true, "bare_ionisation_energy_eV": 6.37, "bare_electron_affinity_eV": 1.09}, "film": {"formula": "BaTiO3", "space_group": "P4mm", "lattice_lengths_A": [3.976, 3.976, 4.038], "face": "(100)", "cells_in_the_ending": 1, "outer_planes_before_relaxing": "TiO₂, BaO at 2.0 Å", "on_the_relaxed_bare_face": "each element's outermost atom lies at a depth of 0.0 Å for O, 0.1 Å for Ti and 1.9 Å for Ba", "note": "The lattice lengths are the unstrained crystal's, and the bare levels the strained film's.", "hse06_gap_eV": 3.28, "r2scan_rvv10_gap_without_spin_orbit_coupling_eV": 2.21, "spin_orbit_coupling_included": true, "bare_ionisation_energy_eV": 7.43, "bare_electron_affinity_eV": 4.15}, "fit": "5 cells of BaTiO₃(100) on 6 of La₂O₃(0001), with [010] along [11-20], in 80.0 Å² and 215 atoms; the film is strained by +1.0% and −1.3% in the plane and +0.5% along its normal", "values": {"valence_offset_eV": -0.24, "conduction_offset_eV": -2.23, "work_of_separation_J_per_m2": 1.55, "shortest_distance_across_A": 1.85, "interface_dipole_eV": 0.83, "alignment": "staggered (type II), with the lower conduction edge in BaTiO₃ and the higher valence edge in La₂O₃"}, "standard_errors": {}, "definitions": {"valence_offset_eV": "The film's valence edge less the substrate's.", "conduction_offset_eV": "The film's conduction edge less the substrate's.", "work_of_separation_J_per_m2": "The energy to part the interface into two relaxed slabs, with the film still strained.", "shortest_distance_across_A": "The shortest distance between an atom of the substrate and one of the film.", "interface_dipole_eV": "How far joining raises the film's levels against the substrate's, from where a common vacuum level puts them."}, "search": ["the learned potential PET-MAD, with D3's dispersion, relaxed 32 placings of 2 pairs of endings, and has a work of separation of 1.75 J/m² for this one", "La₂O₃ ends, before relaxing and in one cell of its face, in O, La at 0.7 Å, O at 2.1 Å", "BaTiO₃ ends, before relaxing and in one cell of its face, in TiO₂, BaO at 2.0 Å"], "other_endings": ["in the same DFT with BaTiO₃ ending in BaO, TiO₂ at 2.0 Å, which ranks 1.01 J/m² behind: valence offset +0.98 eV, conduction offset −1.01 eV, dipole −1.54 eV and work of separation 0.54 J/m², with a bare ionisation energy of 3.84 eV for BaTiO₃ and O–La nearest across (its joined cell's furthest atom, of La, moved 0.74 Å; less sure, for the start of a reaction or of mixing)"], "bonding": "shortest distance across 1.85 Å (Ti–O, the film's atom first); contacts within 1.17 times their covalent radii and 0.7 Å of both atoms' shortest: Ti–O 6.2 per nm² at 1.85–2.01 Å, O–La 18.7 per nm² at 2.52–3.17 Å", "structure": {"cell_A": [[3.924, 0.0, 0.0], [0.0, 20.39, 0.0], [0.0, 0.0, 50.4]], "symbols": "O La O La O O La O La O O La O La O O La O La O O La O La O O La O La O O La O La O O La O La O O La O La O O La O La O O La O La O O La O La O O La O La O O La O La O O La O La O O La O La O O La O La O O La O La O Ba O Ti O O Ba O Ti O O Ba O Ti O O Ba O Ti O O Ba O Ti O O Ba O Ti O O Ba O Ti O O Ba O Ti O O Ba O Ti O O Ba O Ti O O Ba O Ti O O Ba O Ti O O Ba O Ti O O Ba O Ti O O Ba O Ti O O Ba O Ti O O Ba O Ti O O Ba O Ti O O Ba O Ti O O Ba O Ti O O Ba O Ti O O Ba O Ti O O Ba O Ti O O Ba O Ti O O Ba O Ti O O", "substrate_atoms": 90, "positions_from_the_learned_potential_A": [[3.92, 2.26, 6.99], [1.96, 1.13, 7.62], [0.0, 0.01, 9.15], [3.92, 2.26, 10.64], [1.96, 1.13, 11.32], [-0.0, 2.27, 13.08], [1.96, 1.13, 13.74], [0.0, 0.0, 15.23], [-0.0, 2.27, 16.72], [1.96, 1.13, 17.38], [3.86, 2.3, 19.38], [1.89, 0.97, 19.74], [3.77, 20.3, 21.16], [3.73, 2.49, 22.12], [1.78, 1.5, 22.54], [1.96, 5.66, 6.99], [3.92, 4.53, 7.62], [1.96, 3.4, 9.15], [1.96, 5.66, 10.64], [0.0, 4.53, 11.32], [1.96, 5.66, 13.08], [3.92, 4.53, 13.74], [1.96, 3.4, 15.23], [1.96, 5.66, 16.72], [3.92, 4.53, 17.38], [2.03, 5.76, 19.01], [0.07, 4.76, 19.75], [1.83, 4.0, 21.37], [1.57, 5.64, 23.02], [3.62, 4.17, 23.63], [3.92, 9.06, 6.99], [1.96, 7.92, 7.62], [0.0, 6.8, 9.15], [3.92, 9.06, 10.64], [1.96, 7.93, 11.32], [-0.0, 9.06, 13.08], [1.96, 7.93, 13.74], [-0.0, 6.8, 15.23], [-0.0, 9.06, 16.72], [1.96, 7.93, 17.38], [0.02, 9.08, 19.15], [1.97, 7.99, 19.86], [0.44, 6.62, 21.24], [1.6, 9.46, 23.51], [3.3, 7.4, 23.64], [1.96, 12.46, 6.99], [3.92, 11.32, 7.62], [1.96, 10.2, 9.15], [1.96, 12.46, 10.64], [0.0, 11.33, 11.32], [1.96, 12.46, 13.08], [-0.0, 11.33, 13.74], [1.96, 10.2, 15.23], [1.96, 12.46, 16.72], [-0.0, 11.33, 17.38], [2.01, 12.42, 19.2], [0.04, 11.28, 19.99], [1.83, 10.02, 21.37], [1.06, 13.16, 23.46], [3.55, 11.14, 23.57], [3.92, 15.86, 6.99], [1.96, 14.72, 7.62], [0.0, 13.6, 9.15], [3.92, 15.86, 10.64], [1.96, 14.73, 11.32], [-0.0, 15.86, 13.08], [1.96, 14.73, 13.74], [-0.0, 13.59, 15.23], [-0.0, 15.86, 16.72], [1.96, 14.73, 17.38], [0.01, 15.78, 19.23], [1.96, 14.62, 19.88], [0.36, 13.4, 21.37], [1.56, 16.77, 23.69], [3.48, 15.12, 23.61], [1.96, 19.25, 6.99], [3.92, 18.12, 7.62], [1.96, 17.0, 9.15], [1.96, 19.26, 10.64], [0.0, 18.13, 11.32], [1.96, 19.26, 13.08], [3.92, 18.12, 13.74], [1.96, 16.99, 15.23], [1.96, 19.26, 16.72], [3.92, 18.12, 17.38], [1.88, 19.22, 19.1], [3.82, 18.06, 19.93], [1.75, 17.41, 21.46], [1.66, 19.75, 22.81], [3.59, 18.5, 23.54], [1.51, 17.4, 43.37], [3.47, 19.36, 43.41], [3.47, 19.48, 41.52], [3.47, 0.98, 41.51], [1.51, 19.36, 41.49], [1.51, 17.39, 39.46], [3.47, 19.36, 39.47], [3.47, 19.51, 37.49], [3.47, 0.93, 37.49], [1.51, 19.34, 37.49], [1.51, 17.39, 35.49], [3.47, 19.36, 35.49], [3.47, 19.51, 33.5], [3.47, 0.93, 33.49], [1.51, 19.34, 33.49], [1.51, 17.39, 31.5], [3.47, 19.36, 31.5], [3.45, 19.52, 29.46], [3.49, 0.94, 29.4], [1.54, 19.33, 29.45], [1.52, 17.31, 27.55], [3.52, 19.3, 27.41], [3.54, 19.2, 25.43], [3.54, 0.53, 25.03], [1.58, 18.92, 25.3], [1.51, 1.08, 43.37], [3.47, 3.04, 43.41], [3.47, 3.17, 41.52], [3.47, 5.05, 41.51], [1.51, 3.05, 41.49], [1.51, 1.08, 39.46], [3.47, 3.05, 39.47], [3.47, 3.19, 37.49], [3.47, 5.01, 37.49], [1.51, 3.03, 37.49], [1.51, 1.08, 35.49], [3.47, 3.04, 35.49], [3.47, 3.19, 33.5], [3.47, 5.01, 33.49], [1.51, 3.03, 33.49], [1.51, 1.08, 31.5], [3.47, 3.04, 31.5], [3.43, 3.17, 29.47], [3.46, 5.0, 29.5], [1.54, 3.0, 29.43], [1.53, 1.12, 27.21], [3.52, 3.08, 27.4], [3.39, 3.65, 25.46], [3.4, 5.39, 25.81], [1.59, 3.29, 25.43], [1.51, 5.16, 43.37], [3.47, 7.12, 43.41], [3.47, 7.24, 41.52], [3.47, 9.13, 41.51], [1.51, 7.12, 41.49], [1.51, 5.16, 39.46], [3.47, 7.12, 39.47], [3.47, 7.27, 37.49], [3.47, 9.09, 37.49], [1.51, 7.1, 37.49], [1.51, 5.16, 35.49], [3.47, 7.12, 35.49], [3.47, 7.27, 33.5], [3.47, 9.09, 33.49], [1.51, 7.1, 33.49], [1.51, 5.16, 31.5], [3.47, 7.12, 31.5], [3.45, 7.32, 29.54], [3.46, 9.18, 29.57], [1.5, 7.16, 29.56], [1.47, 5.27, 27.61], [3.44, 7.3, 27.62], [3.49, 7.35, 25.48], [3.42, 9.26, 25.52], [1.42, 7.3, 25.5], [1.51, 9.24, 43.37], [3.47, 11.2, 43.41], [3.47, 11.32, 41.52], [3.47, 13.21, 41.51], [1.51, 11.2, 41.49], [1.51, 9.24, 39.46], [3.47, 11.2, 39.47], [3.47, 11.35, 37.49], [3.47, 13.17, 37.49], [1.51, 11.18, 37.49], [1.51, 9.24, 35.49], [3.47, 11.2, 35.49], [3.47, 11.35, 33.5], [3.47, 13.17, 33.49], [1.51, 11.18, 33.49], [1.51, 9.24, 31.5], [3.47, 11.2, 31.5], [3.45, 11.3, 29.59], [3.47, 13.15, 29.55], [1.51, 11.19, 29.51], [1.49, 9.23, 27.56], [3.47, 11.21, 27.51], [3.42, 11.23, 25.58], [3.49, 13.12, 25.46], [1.51, 11.18, 25.43], [1.51, 13.32, 43.37], [3.47, 15.28, 43.41], [3.47, 15.4, 41.52], [3.47, 17.29, 41.51], [1.51, 15.28, 41.49], [1.51, 13.31, 39.46], [3.47, 15.28, 39.47], [3.47, 15.43, 37.49], [3.47, 17.25, 37.49], [1.51, 15.26, 37.49], [1.51, 13.32, 35.49], [3.47, 15.28, 35.49], [3.47, 15.43, 33.5], [3.47, 17.25, 33.49], [1.51, 15.26, 33.49], [1.51, 13.32, 31.5], [3.47, 15.28, 31.5], [3.47, 15.37, 29.57], [3.48, 17.21, 29.48], [1.51, 15.23, 29.52], [1.49, 13.21, 27.6], [3.46, 15.1, 27.56], [3.45, 15.13, 25.65], [3.48, 16.96, 25.61], [1.5, 15.01, 25.48]], "relaxed_positions_A": [[3.92, 2.26, 6.99], [1.96, 1.13, 7.62], [0.0, 0.01, 9.15], [3.92, 2.26, 10.64], [1.96, 1.13, 11.32], [0.0, 2.27, 13.08], [1.96, 1.13, 13.74], [0.0, 0.0, 15.23], [0.0, 2.27, 16.72], [1.96, 1.13, 17.38], [3.87, 2.3, 19.36], [1.9, 1.01, 19.73], [3.77, 20.35, 21.22], [3.73, 2.46, 22.14], [1.78, 1.51, 22.7], [1.96, 5.66, 6.99], [3.92, 4.53, 7.62], [1.96, 3.4, 9.15], [1.96, 5.66, 10.64], [0.0, 4.53, 11.32], [1.96, 5.66, 13.08], [3.92, 4.53, 13.74], [1.96, 3.4, 15.23], [1.96, 5.66, 16.72], [3.92, 4.53, 17.38], [2.02, 5.75, 19.03], [0.06, 4.75, 19.75], [1.83, 3.96, 21.38], [1.59, 5.63, 23.01], [3.63, 4.17, 23.65], [3.92, 9.06, 6.99], [1.96, 7.92, 7.62], [0.0, 6.8, 9.15], [3.92, 9.06, 10.64], [1.96, 7.93, 11.32], [0.0, 9.06, 13.08], [1.96, 7.93, 13.74], [0.0, 6.8, 15.23], [0.0, 9.06, 16.72], [1.96, 7.93, 17.38], [0.02, 9.07, 19.17], [1.96, 7.98, 19.85], [0.43, 6.6, 21.27], [1.59, 9.44, 23.52], [3.31, 7.42, 23.66], [1.96, 12.46, 6.99], [3.92, 11.32, 7.62], [1.96, 10.2, 9.15], [1.96, 12.46, 10.64], [0.0, 11.33, 11.32], [1.96, 12.46, 13.08], [0.0, 11.33, 13.74], [1.96, 10.2, 15.23], [1.96, 12.46, 16.72], [0.0, 11.33, 17.38], [2.01, 12.43, 19.21], [0.04, 11.29, 19.98], [1.82, 10.0, 21.39], [1.09, 13.15, 23.47], [3.56, 11.14, 23.61], [3.92, 15.86, 6.99], [1.96, 14.72, 7.62], [0.0, 13.6, 9.15], [3.92, 15.86, 10.64], [1.96, 14.73, 11.32], [0.0, 15.86, 13.08], [1.96, 14.73, 13.74], [0.0, 13.59, 15.23], [0.0, 15.86, 16.72], [1.96, 14.73, 17.38], [0.0, 15.8, 19.25], [1.95, 14.64, 19.88], [0.36, 13.4, 21.4], [1.58, 16.78, 23.69], [3.49, 15.13, 23.64], [1.96, 19.25, 6.99], [3.92, 18.12, 7.62], [1.96, 17.0, 9.15], [1.96, 19.26, 10.64], [0.0, 18.13, 11.32], [1.96, 19.26, 13.08], [3.92, 18.12, 13.74], [1.96, 16.99, 15.23], [1.96, 19.26, 16.72], [3.92, 18.12, 17.38], [1.88, 19.24, 19.13], [3.83, 18.06, 19.94], [1.77, 17.35, 21.45], [1.69, 19.77, 22.82], [3.61, 18.51, 23.56], [1.52, 17.39, 43.4], [3.48, 19.35, 43.44], [3.48, 19.47, 41.54], [3.48, 0.97, 41.54], [1.52, 19.35, 41.52], [1.52, 17.38, 39.49], [3.48, 19.35, 39.49], [3.48, 19.5, 37.52], [3.48, 0.93, 37.52], [1.52, 19.33, 37.52], [1.52, 17.39, 35.52], [3.48, 19.35, 35.52], [3.48, 19.5, 33.52], [3.48, 0.93, 33.52], [1.52, 19.33, 33.52], [1.52, 17.39, 31.52], [3.48, 19.35, 31.52], [3.48, 19.52, 29.46], [3.5, 0.94, 29.43], [1.55, 19.33, 29.47], [1.54, 17.3, 27.57], [3.53, 19.29, 27.45], [3.56, 19.19, 25.45], [3.56, 0.53, 25.1], [1.6, 18.93, 25.33], [1.52, 1.08, 43.4], [3.48, 3.03, 43.44], [3.48, 3.16, 41.54], [3.48, 5.04, 41.54], [1.52, 3.04, 41.52], [1.52, 1.07, 39.49], [3.48, 3.04, 39.49], [3.48, 3.19, 37.52], [3.48, 5.0, 37.52], [1.52, 3.02, 37.52], [1.52, 1.07, 35.52], [3.48, 3.03, 35.52], [3.48, 3.19, 33.52], [3.48, 5.0, 33.52], [1.52, 3.02, 33.52], [1.52, 1.07, 31.52], [3.48, 3.03, 31.52], [3.45, 3.16, 29.46], [3.48, 5.01, 29.52], [1.55, 3.0, 29.47], [1.55, 1.12, 27.21], [3.53, 3.08, 27.45], [3.42, 3.66, 25.47], [3.42, 5.4, 25.84], [1.6, 3.32, 25.48], [1.52, 5.15, 43.4], [3.48, 7.11, 43.44], [3.48, 7.23, 41.54], [3.48, 9.12, 41.54], [1.52, 7.12, 41.52], [1.52, 5.15, 39.49], [3.48, 7.12, 39.49], [3.48, 7.26, 37.52], [3.48, 9.08, 37.52], [1.52, 7.1, 37.52], [1.52, 5.15, 35.52], [3.48, 7.11, 35.52], [3.48, 7.26, 33.52], [3.48, 9.08, 33.52], [1.52, 7.1, 33.52], [1.52, 5.15, 31.52], [3.48, 7.11, 31.52], [3.47, 7.31, 29.55], [3.48, 9.17, 29.6], [1.51, 7.16, 29.58], [1.49, 5.27, 27.62], [3.45, 7.29, 27.64], [3.49, 7.35, 25.49], [3.43, 9.26, 25.56], [1.44, 7.3, 25.51], [1.52, 9.23, 43.4], [3.48, 11.19, 43.44], [3.48, 11.31, 41.54], [3.48, 13.2, 41.54], [1.52, 11.19, 41.52], [1.52, 9.23, 39.49], [3.48, 11.19, 39.49], [3.48, 11.34, 37.52], [3.48, 13.16, 37.52], [1.52, 11.17, 37.52], [1.52, 9.23, 35.52], [3.48, 11.19, 35.52], [3.48, 11.34, 33.52], [3.48, 13.16, 33.52], [1.52, 11.17, 33.52], [1.52, 9.23, 31.52], [3.48, 11.19, 31.52], [3.47, 11.3, 29.59], [3.48, 13.15, 29.58], [1.52, 11.19, 29.55], [1.5, 9.23, 27.58], [3.48, 11.21, 27.55], [3.42, 11.23, 25.58], [3.5, 13.12, 25.48], [1.52, 11.18, 25.45], [1.52, 13.31, 43.4], [3.48, 15.27, 43.44], [3.48, 15.39, 41.54], [3.48, 17.28, 41.54], [1.52, 15.27, 41.52], [1.52, 13.31, 39.49], [3.48, 15.27, 39.49], [3.48, 15.42, 37.52], [3.48, 17.24, 37.52], [1.52, 15.25, 37.52], [1.52, 13.31, 35.52], [3.48, 15.27, 35.52], [3.48, 15.42, 33.52], [3.48, 17.24, 33.52], [1.52, 15.25, 33.52], [1.52, 13.31, 31.52], [3.48, 15.27, 31.52], [3.49, 15.37, 29.57], [3.49, 17.2, 29.51], [1.52, 15.22, 29.54], [1.51, 13.2, 27.61], [3.48, 15.1, 27.59], [3.46, 15.14, 25.65], [3.5, 16.97, 25.63], [1.52, 15.02, 25.5]], "largest_force_eV_per_A": 0.065}, "notes_on_the_results": {"warnings": ["Alone, the slab of BaTiO₃ carries a field, by which its bare levels were moved 0.13 eV.", "The joined cell has rearranged, moving an atom of La in La₂O₃ by 2.0 Å, and another search could end elsewhere."]}, "run_times": ["structure search with the learned potential PET-MAD and D3 (215 atoms): 480 s on 16 vCPUs (AMD EPYC).", "r²SCAN+rVV10 potentials and edges of a bulk crystal in our DFT code, 2 runs (5 atoms): 6 to 7 s each on 16 vCPUs (AMD EPYC, Intel Xeon).", "HSE06 band edges of a bulk crystal in our DFT code, 2 runs (5 atoms): 7 to 14 s each on 16 vCPUs (AMD EPYC, Intel Xeon).", "r²SCAN+rVV10 relaxation of a slab in our DFT code, 5 runs (90 to 215 atoms): 126 to 1,170 s each on 16 vCPUs (AMD EPYC).", "r²SCAN+rVV10 single point of a slab in our DFT code, 5 runs (90 to 215 atoms): 118 to 663 s each on 16 vCPUs (AMD EPYC)."]}